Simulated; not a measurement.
{"reaction": "MoOF4 + C6H5OH → Mo(OC6H5)(OH)F4", "site": "C6H5OH stands for a phenolic hydroxyl. The surface is an oxidised carbon mask, or a resist.", "what": "Addition across Mo=O. It breaks H–O, and makes Mo–O and H–O.", "about": "In area-selective deposition, unwanted growth often starts at a few sites or flaws of the surface that should stay bare. This is one first reaction at such a site, of a precursor, a fragment of one, an inhibitor, a co-reactant or a by-product. The second reactant is a small molecule that stands for one site of a surface, and its other groups only cap the bonds that would go on into the solid. It's free in the gas, so it lacks the solid's stiffness, crowding and neighbouring sites, and a cap that bends round and binds can set a value or a trend. Each molecule is taken as a monomer, though some dimerise, as many of Al's do. The entropies and rates are those of two free molecules, so they don't give a chance of sticking to a surface. The reaction was listed by rule, so the same pair may react faster in another way, and its molecules may never have been made. A complex may be held by a cap, and needn't be the lowest. Formulas show which atoms were joined at the start, and no multiple bonds.", "method": {"program": "PySCF 2.15.1, in Gaussian basis sets with density fitting. Elements beyond Kr have scalar-relativistic core potentials, and lighter ones no relativity.", "search": "The learned potential OrbMol-v2 searched each molecule's shapes, conformers and spins. It sought the path from random guesses with the bonds half made, and by drawing the free molecules together, and followed each saddle down on both sides. Isomers of one complex are taken to interconvert freely.", "structures": "The lowest few forms of each molecule and the lowest path's saddles were relaxed in ωB97X-D3(BJ), in def2-TZVP with def2-SVP on C and H. So were that path's intermediates, and the reactants' complex and the deepest one where the potential binds them by over 34 kJ/mol, in one whole spin. That functional also gave the harmonic vibrations (by finite differences), the dipoles, the Mayer bond orders and the Hirshfeld charges, whose free atoms are spherical, spin-restricted Hartree–Fock ones. A structure that is marked as repeated is ωB97X-V's instead, as are its vibrations.", "energies": "Single points on those structures in def2-TZVPD, with no counterpoise correction. ωB97M-V is the main method, and each molecule has the spin that is lowest in it. Open shells are unrestricted, and so is a singlet saddle, pair's complex or molecule with a partly filled d shell, where ωB97X-D3(BJ) finds that lower. Those states were tested for stability only in that functional, from which the others start. The d⁰ molecules of Cr, Ru and Os were tested too, unless a doubt says otherwise, but are taken as open shells only where all four functionals prefer that by 8 kJ/mol or more, since exact exchange favours it. Other singlet molecules are restricted and untested. r²SCAN has no exact exchange, and usually puts barriers too low. Spin–orbit coupling is left out, but for the levels of free O, OH and halogen atoms, which are from separate first-order PBE0 runs in our DFT code.", "thermal_terms": "Ideal gases at 1 bar, of rigid rotors with unscaled harmonic vibrations, each in one conformer. The entropy of modes under about 100 cm⁻¹ is damped by Grimme's formula. All the methods share these terms.", "rates": "Transition-state theory from the free reactants over each saddle, with Eckart's tunnelling. That is in series with their meeting, as hard spheres 5 Å across, and with the products' parting, by detailed balance with such a meeting (or for a single product, with its falling apart at kT/h). They're forward rates, in the limit of high pressure, with any complex in a steady state. An error of 10 kJ/mol changes one eightfold at 300 °C. The shared entropies' error can be tenfold too, and isn't in the spread."}, "known_errors": ["Against measurements on small molecules, ωB97M-V missed three of our five marks. Its reaction enthalpies are off by 7 kJ/mol on average (8%) in 27 cases with no transition metal, which passed, and by 20 (24%) in 14 with one, which missed. Its 16 rates of abstraction are off threefold on average, which passed. Its 12 other rates are off twentyfold, and their changes between like cases by 106%, which missed. The worst are its only two of transition metals: Ti(NMe2)4 with NH3 is ten million times too slow, for no known reason, and Fe(CO)4 with H2, which changes spin, 20,000 times too fast. Its 20 activation energies are off by 7 kJ/mol (42%), which missed. In that order CCSD(T), which lacks that Ti case, is off by 6%, 16%, elevenfold, eightfold and 21%. Four more cases have no calculated rate. Nearly all the rates are of silanes and germanes, and none is of Mo, W, Ru, Rh or Ir, nor of an exchange between centres, a silylation, an addition to an oxo or a transfer of O.", "In 47 random cases with a rate, most of them small, a separate search from other random starts gave one over ten times higher in 1 (2%), by 300,000 times, and over ten times lower in 2.", "DFT refines only the potential's lowest saddle for a stage, unless that fails. ", "No site's model was checked against a measurement on a surface. So a small difference between two sites may be chance."], "molecules": {"MoOF4": {"spin": "singlet", "charges_e": ["Mo +1.13"], "dipole_D": 0.24, "symmetry_number": 4}, "C6H5OH": {"spin": "singlet", "reacting_bonds": ["H–O 0.96 Å, order 0.96"], "dipole_D": 1.35, "symmetry_number": 1}, "Mo(OC6H5)(OH)F4": {"spin": "singlet", "reacting_bonds": ["Mo–O 1.80 Å, order 1.08", "H–O 0.97 Å, order 0.93"], "charges_e": ["Mo +1.06"], "dipole_D": 5.44, "symmetry_number": 1}}, "the_parted_bond_in_the_product": "H–O 3.46 Å, order 0.00", "reaction_enthalpy_at_298_K_kJ_mol": {"ωB97M-V": 22.5, "PW6B95-D3(BJ)": 6.0, "PBE0-D3(BJ)": 7.5, "r²SCAN-D4": -12.3, "range": "34.8 kJ/mol, 288% of their mean size", "signs": "differ"}, "of_which_zero_point_kJ_mol": 2.5, "reaction_entropy_at_298_K_J_mol_K": -164.2, "ωB97M-V_reaction_free_energy_at_1_bar_kJ_mol": {"100 °C": 84.7, "200 °C": 102.2, "300 °C": 119.5, "400 °C": 136.8}, "paths": [{"whole_spin": "singlet", "tries": 152, "path": "The lowest found. A lower one may exist.", "stages": [{"repeated": "So it was repeated in ωB97X-V, which gave any structure and vibrations here. ", "saddle_between": "the reactants' complex and the product, by descents on the potential, whose saddle is like this one", "imaginary_mode_cm-1": "1386i", "enthalpy_over_the_free_reactants_at_298_K_kJ_mol": {"ωB97M-V": 99.3, "PW6B95-D3(BJ)": 90.2, "PBE0-D3(BJ)": 85.6, "r²SCAN-D4": 66.7, "range": "32.6 kJ/mol, 38% of their mean size", "signs": "agree"}, "of_which_zero_point_kJ_mol": -7.9, "entropy_at_298_K_J_mol_K": -170.1, "parting": ["H–O 1.27 Å, order 0.35"], "forming": ["Mo–O 2.06 Å, order 0.64", "H–O 1.17 Å, order 0.53"], "charge_on_the_first_reactants_atoms_e": -0.06, "structure_Å": "Mo 0.00 0.00 0.00; F -0.46 -1.76 0.25; F -0.71 0.28 1.67; F 0.27 -0.48 -1.75; F -1.40 0.99 -0.62; O 1.27 1.20 0.09; O 1.76 -0.80 0.71; H 2.04 0.42 0.51; C 2.23 -1.98 1.26; C 3.36 -2.57 0.71; H 3.84 -2.11 -0.16; C 3.86 -3.75 1.27; H 4.74 -4.22 0.85; C 3.22 -4.32 2.38; H 3.61 -5.24 2.82; C 2.09 -3.71 2.92; H 1.58 -4.15 3.79; C 1.58 -2.53 2.36; H 0.70 -2.04 2.78"}]}], "rates": {"°C": [100, 200, 300, 400], "log10_rate_constant_cm3_per_molecule_and_s": {"ωB97M-V": [-28.7, -25.9, -24.0, -22.7], "PW6B95-D3(BJ)": [-27.4, -24.9, -23.2, -22.0], "PBE0-D3(BJ)": [-26.7, -24.4, -22.8, -21.6], "r²SCAN-D4": [-24.1, -22.3, -21.1, -20.2], "range": [4.6, 3.6, 2.9, 2.5]}, "ωB97M-V_log10_chance_per_collision": [-19.1, -16.4, -14.6, -13.3], "ωB97M-V_limited_at_300_°C_by": "a saddle", "ωB97M-V_tunnelling_factor_at_the_highest_saddle": [4.4, 2.3, 1.8, 1.5]}, "run_times": ["search over shapes, conformers and spins, with the learned potential OrbMol-v2, 3 runs (6 to 19 atoms): 22 to 161 s each on 4 vCPUs (AMD EPYC).", "ωB97X-D3(BJ) relaxations and vibrations, and single points in four functionals, in PySCF (6 atoms): 175 s on 8 vCPUs (AMD EPYC).", "ωB97X-D3(BJ) relaxations and vibrations, and single points in four functionals, in PySCF (13 atoms): 454 s on 4 vCPUs (Intel Xeon).", "ωB97X-D3(BJ) relaxations and vibrations, and single points in four functionals, in PySCF (19 atoms): 2,978 s on 16 vCPUs (AMD EPYC).", "search for a reaction's path, with the learned potential OrbMol-v2, 2 runs (19 atoms): 524 to 565 s each on 16 vCPUs (AMD EPYC).", "ωB97X-D3(BJ) saddle search and vibrations, and single points in four functionals, in PySCF (19 atoms): 1,850 s on 16 vCPUs (AMD EPYC).", "ωB97X-V saddle search and vibrations, and single points in four functionals, in PySCF (19 atoms): 2,792 s on 32 vCPUs (AMD EPYC)."]}